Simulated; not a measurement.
{"material": "I4/mcm Mo₅Si₃(110) on P3₁21 GeO₂(10-11)", "family": "metals on semiconductors and insulators", "design": {"substrate": "GeO2 P3_121", "film": "Mo5Si3", "fit": 1}, "method": "One abrupt interface between two stoichiometric slabs in vacuum, at 0 K, with the film strained to the substrate. Indices are on the axes of each space group's standard setting. Each crystal was relaxed beforehand in r²SCAN+rVV10 in VASP. The learned potential PET-MAD ranked its faces and endings, and with D3 chose the arrangement, and but for magnetic metals and some other magnets set the film's thinning and inner displacements and each slab's far face, which DFT holds as they are. r²SCAN+rVV10 in our DFT code (PAW, 480 eV, dipole correction) relaxed up to 6 Å on each side of the interface, and the same atoms of each slab alone, for up to three pairs of endings. The values are those of the pair with the highest work of separation less the cost of its two cuts, which is the potential's less what the bare slabs gain in DFT. Band edges are those of the unstrained bulk crystals in HSE06, plus any spin–orbit shift from r²SCAN in VASP, lined up by the atoms' potentials in each slab's middle, and followed to the interface along any field there.", "check_against_measurements": {"summary": "The barriers were compared with published measurements on 249 pairs, whatever face was measured and with a pair's two barriers related by its measured gap, and were 0.45 eV off for electrons and 0.53 for holes (root mean square), with the largest misses on wide gaps. Their differences between two substrates under one metal beat predicting none, though for electrons only narrowly without the gaps of over 5 eV, but those between two metals on one substrate didn't: they were 0.44 eV off against 0.38, though 70% of those measured at 0.2 eV or more had the right sign. The works were compared with those of 62 pairs, mostly from liquid drops on ceramics or glass and then raised by 28% (the median by which the solid metals' calculated surface energies exceed their liquids' measured surface tensions), and were 0.76 J/m² too high on average, most of all on nitrides, SiC and diamond, and their differences were worse than predicting none (1.04 against 0.54 J/m²). The dipole is unchecked. Where two metals' barriers were calculated to differ by 0.65 eV or more, the measured difference was typically a third of that, so a ranking of metals is the calculation's, and may not hold in real contacts. The 25 electron barriers that were calculated at 0.6 eV or less, with 1.5 eV or more for holes, were 0.5 eV too low on average. About a fifth of the library was added after this comparison: most of its magnets, ordered alloys and semimetals, every crystal of over 24 atoms, and those with Pr, Nd or a noble gas. Eleven electron barriers with those metals, seven of them Cr's, were then 0.77 eV off, or 0.43 without Cr on BN, which was 2.2 eV too low. Three more were stopped unfinished.", "properties": {"electron barrier": {"bar": "missed, with an error in a change of substrate of 0.63 eV, against a bar of 0.40 and 1.31 for predicting no change", "least_change_taken_as_resolved": "0.65 eV"}, "hole barrier": {"bar": "missed, with an error in a change of substrate of 0.80 eV, against a bar of 0.40 and 1.71 for predicting no change", "least_change_taken_as_resolved": "0.8 eV"}}, "failed": {"a barrier's change between two metals on one substrate": "an error of 0.44 eV, against a bar of 0.40 and 0.38 for predicting no change", "work of separation": "an error in a change of 1.04 J/m², against a bar of 0.45 and 0.54 for predicting no change"}}, "known_limit": "Against measurements of liquid metals on crystals with a gap, this method's works of separation did worse than predicting no change. They are those of ideal, clean faces, and can be many times the measured ones, above all on diamond, SiC and nitrides.", "warnings": ["Nothing tests how far the two crystals would react in time, or whether this interface could be grown. Other faces, endings or oxygen contents can give very different values."], "caution": "Some of these results are doubtful; see the notes after them.", "substrate": {"formula": "GeO2", "space_group": "P3_121", "lattice_lengths_A": [4.927, 4.927, 5.651], "face": "(10-11)", "cells_in_the_ending": 1, "outer_planes_before_relaxing": "O, GeO at 0.9 Å, GeO₂ at 1.3 Å, GeO at 1.8 Å", "on_the_relaxed_bare_face": "each element's outermost atom lies at a depth of 0.0 Å for O and 1.1 Å for Ge", "hse06_gap_eV": 5.43, "r2scan_rvv10_gap_without_spin_orbit_coupling_eV": 4.14, "spin_orbit_coupling_included": true, "bare_ionisation_energy_eV": 9.53, "bare_electron_affinity_eV": 4.1}, "film": {"formula": "Mo5Si3", "space_group": "I4/mcm", "lattice_lengths_A": [9.634, 9.634, 4.892], "face": "(110)", "cells_in_the_ending": 1, "outer_planes_before_relaxing": "Mo₂Si, Mo₂ at 1.0 Å, Mo₂Si₂ at 2.4 Å", "on_the_relaxed_bare_face": "each element's outermost atom lies at a depth of 0.0 Å for Si and 0.2 Å for Mo", "note": "The lattice lengths are the unstrained crystal's, and the bare levels the strained film's.", "bare_work_function_eV": 4.46}, "fit": "1 cell of Mo₅Si₃(110) on 1 of GeO₂(10-11), with [001] along [1-210], in 34.9 Å² and 86 atoms; the film is strained by +4.0% and +0.7% in the plane and −1.6% along its normal", "values": {"electron_barrier_eV": 0.44, "hole_barrier_eV": 4.99, "work_of_separation_J_per_m2": 1.91, "shortest_distance_across_A": 2.2, "interface_dipole_eV": -0.08}, "standard_errors": {"electron_barrier_eV": 0.2, "hole_barrier_eV": 0.2, "interface_dipole_eV": 0.2}, "definitions": {"electron_barrier_eV": "The substrate's conduction edge less the Fermi level.", "hole_barrier_eV": "The Fermi level less the substrate's valence edge.", "work_of_separation_J_per_m2": "The energy to part the interface into two relaxed slabs, with the film still strained.", "shortest_distance_across_A": "The shortest distance between an atom of the substrate and one of the film.", "interface_dipole_eV": "How far joining raises the film's levels against the substrate's, from where a common vacuum level puts them.", "standard_errors": "Rough allowances for tied endings, a field in a slab, charge in r²SCAN's bands or a semimetal's gap on the k-mesh. They aren't statistical, and leave out the method's own error."}, "search": ["the learned potential PET-MAD, with D3's dispersion, relaxed 32 placings of 3 pairs of endings, and has a work of separation of 2.12 J/m² for this one", "GeO₂ ends, before relaxing and in one cell of its face, in O, GeO at 0.9 Å, GeO₂ at 1.3 Å, GeO at 1.8 Å", "Mo₅Si₃ ends, before relaxing and in one cell of its face, in Mo₂Si, Mo₂ at 1.0 Å, Mo₂Si₂ at 2.4 Å"], "other_endings": ["in the same DFT with Mo₅Si₃ ending in Si, Mo₂Si at 1.0 Å, Mo₂ at 2.0 Å (the cut goes through a plane of Si₂, and leaves it partly filled, with Si), which ranks 0.16 J/m² behind: electron barrier 1.69 eV, hole barrier 3.74 eV, dipole −0.96 eV and work of separation 1.89 J/m², with a bare work function of 4.83 eV for Mo₅Si₃ and Si–O nearest across (its joined cell's furthest atom, of O, moved 0.50 Å; less sure, for a field in a slab, states deep in a bare slab's gap and a rearranged bare slab)", "in the same DFT with Mo₅Si₃ ending in Si₂, Mo₂Si at 1.0 Å, Mo₂ at 2.0 Å, which ranks 0.36 J/m² behind: electron barrier 0.57 eV, hole barrier 4.86 eV, dipole +0.25 eV and work of separation 1.57 J/m², with a bare work function of 4.92 eV for Mo₅Si₃ and Si–O nearest across (its joined cell's furthest atom, of O, moved 0.96 Å; less sure, for charge in r²SCAN's own bands, states deep in a bare slab's gap and a rearranged bare slab)"], "bonding": "shortest distance across 2.20 Å (Mo–O, the film's atom first); contacts within 1.17 times their covalent radii and 0.7 Å of both atoms' shortest: Mo–O 14.3 per nm² at 2.20–2.49 Å, Mo–Ge 5.7 per nm² at 2.56–2.81 Å", "structure": {"cell_A": [[4.927, 0.0, 0.0], [-2.464, 7.081, 0.0], [0.0, 0.0, 48.0]], "symbols": "O O Ge O Ge O Ge O O O O Ge O Ge O Ge O O O O Ge O Ge O Ge O O O O Ge O Ge O Ge O O O O Ge O Ge O Ge O O O O Ge O Ge O Ge O O Si Si Mo Mo Si Mo Mo Mo Mo Si Si Mo Mo Si Mo Mo Si Si Mo Mo Si Mo Mo Mo Mo Si Si Mo Mo Si Mo Mo", "substrate_atoms": 54, "positions_from_the_learned_potential_A": [[1.52, 1.93, 7.43], [-0.45, 4.03, 8.14], [1.49, 7.06, 9.53], [2.32, 5.78, 8.72], [0.6, 2.66, 8.58], [-0.18, 6.81, 9.27], [-1.0, 5.26, 9.17], [-0.54, 1.62, 9.58], [1.4, 3.35, 10.06], [-1.03, 4.8, 10.88], [1.8, 6.72, 11.48], [1.16, 2.75, 11.66], [2.0, 1.22, 11.96], [2.81, 5.28, 12.12], [-0.42, 2.46, 12.34], [3.62, 1.0, 12.54], [1.73, 4.05, 12.69], [-1.17, 5.78, 13.48], [3.76, 0.46, 14.19], [1.73, 2.19, 14.97], [-1.36, 5.3, 15.15], [-0.56, 3.77, 15.44], [2.73, 0.87, 15.53], [1.91, 5.05, 15.63], [1.1, 3.52, 15.92], [-0.74, 6.62, 16.09], [3.76, 1.27, 16.88], [1.3, 3.04, 17.59], [-0.74, 4.77, 18.38], [3.56, 0.79, 18.55], [1.91, 6.34, 18.84], [0.26, 3.44, 18.94], [1.91, 0.54, 19.03], [-1.36, 6.09, 19.32], [4.19, 2.12, 19.5], [1.3, 3.85, 20.29], [-1.17, 5.61, 21.0], [4.21, 0.3, 21.99], [1.12, 3.37, 21.95], [1.92, 1.86, 22.38], [2.75, 6.0, 22.34], [-0.53, 3.15, 22.48], [3.58, 1.66, 22.86], [1.76, 4.68, 22.9], [-1.08, 6.3, 23.69], [3.72, 1.37, 24.62], [1.46, 3.0, 25.29], [-1.53, 5.94, 25.32], [-0.74, 4.58, 26.15], [2.52, 1.73, 25.81], [1.7, 5.73, 25.62], [1.09, 4.25, 26.52], [1.5, 0.3, 26.2], [2.83, 2.04, 27.57], [2.88, 2.6, 40.57], [0.42, 2.6, 40.57], [4.12, 0.44, 39.59], [1.66, 4.76, 39.59], [-0.81, 6.13, 39.59], [-0.81, 3.7, 38.62], [1.65, 1.49, 38.62], [-2.04, 6.13, 37.25], [0.42, 6.13, 37.25], [4.12, 1.43, 37.27], [1.65, 3.76, 37.27], [1.65, 1.54, 35.94], [-0.81, 3.64, 35.94], [-0.81, 6.13, 35.01], [1.65, 4.71, 34.9], [4.12, 0.48, 34.9], [0.42, 2.59, 33.92], [2.88, 2.59, 33.92], [1.65, 0.49, 32.95], [-0.81, 4.69, 32.94], [1.62, 6.13, 32.89], [1.66, 3.66, 31.87], [4.12, 1.53, 31.87], [0.41, 6.11, 30.65], [-2.05, 6.1, 30.69], [1.61, 1.47, 30.6], [-0.77, 3.72, 30.56], [4.11, 1.42, 29.24], [1.75, 3.74, 29.02], [1.71, 6.18, 28.41], [-0.88, 4.89, 28.38], [1.62, 0.32, 28.39]], "relaxed_positions_A": [[1.52, 1.93, 7.43], [-0.45, 4.03, 8.14], [1.49, 7.06, 9.53], [2.32, 5.78, 8.72], [0.6, 2.66, 8.58], [-0.18, 6.81, 9.27], [-1.0, 5.26, 9.17], [-0.54, 1.62, 9.58], [1.4, 3.35, 10.06], [-1.03, 4.8, 10.88], [1.8, 6.72, 11.48], [1.16, 2.75, 11.66], [2.0, 1.22, 11.96], [2.81, 5.28, 12.12], [-0.42, 2.46, 12.34], [3.62, 1.0, 12.54], [1.73, 4.05, 12.69], [-1.17, 5.78, 13.48], [3.76, 0.46, 14.19], [1.73, 2.19, 14.97], [-1.36, 5.3, 15.15], [-0.56, 3.77, 15.44], [2.73, 0.87, 15.53], [1.91, 5.05, 15.63], [1.1, 3.52, 15.92], [-0.74, 6.62, 16.09], [3.76, 1.27, 16.88], [1.3, 3.04, 17.59], [-0.74, 4.77, 18.38], [3.56, 0.79, 18.55], [1.91, 6.34, 18.84], [0.26, 3.44, 18.94], [1.91, 0.54, 19.03], [-1.36, 6.09, 19.32], [4.19, 2.12, 19.5], [1.3, 3.85, 20.29], [-1.17, 5.61, 21.0], [4.23, 0.31, 21.96], [1.12, 3.36, 21.97], [1.94, 1.85, 22.33], [2.76, 6.01, 22.36], [-0.53, 3.14, 22.46], [3.59, 1.65, 22.87], [1.76, 4.69, 22.87], [-1.07, 6.32, 23.69], [3.74, 1.36, 24.61], [1.51, 3.0, 25.19], [-1.53, 5.96, 25.33], [-0.72, 4.58, 26.11], [2.53, 1.75, 25.81], [1.7, 5.72, 25.56], [1.1, 4.23, 26.46], [1.52, 0.32, 26.19], [2.85, 2.05, 27.55], [2.89, 2.58, 40.58], [0.42, 2.58, 40.58], [4.12, 0.43, 39.6], [1.66, 4.74, 39.6], [-0.8, 6.12, 39.6], [-0.81, 3.69, 38.63], [1.66, 1.47, 38.63], [-2.04, 6.12, 37.26], [0.42, 6.12, 37.26], [4.12, 1.42, 37.28], [1.65, 3.74, 37.28], [1.66, 1.53, 35.95], [-0.81, 3.63, 35.95], [-0.81, 6.12, 35.02], [1.66, 4.69, 34.91], [4.12, 0.47, 34.91], [0.42, 2.58, 33.93], [2.89, 2.58, 33.93], [1.66, 0.48, 32.94], [-0.81, 4.66, 32.94], [1.67, 6.13, 32.9], [1.67, 3.65, 31.89], [4.14, 1.53, 31.85], [0.4, 6.14, 30.69], [-2.05, 6.06, 30.66], [1.6, 1.47, 30.57], [-0.75, 3.73, 30.55], [4.14, 1.42, 29.25], [1.62, 3.73, 28.92], [1.69, 6.17, 28.4], [-0.86, 4.88, 28.38], [1.67, 0.32, 28.39]], "largest_force_eV_per_A": 0.034}, "notes_on_the_results": {"warnings": ["Alone, the slab of GeO₂ has states deep in its gap, as a face that isn't fully reconstructed does. Its bare levels, the dipole and the work may therefore be far from a real surface's, and so may the line-up where the crystals hardly bond.", "The Fermi level has reached r²SCAN's own conduction band, whose carriers hold it back, so the barriers are less sure. The edges are read just behind the relaxed atoms.", "Alone, the slab of GeO₂ has rearranged, moving an atom of O by 2.0 Å. Its bare levels are that slab's, and the work is measured against it."]}, "run_times": ["structure search with the learned potential PET-MAD and D3 (86 atoms): 194 s on 16 vCPUs (Intel Xeon).", "r²SCAN+rVV10 potentials and edges of a bulk crystal in our DFT code (9 atoms): 4 s on 16 vCPUs (AMD EPYC).", "HSE06 band edges of a bulk crystal in our DFT code (9 atoms): 9 s on 16 vCPUs (AMD EPYC).", "r²SCAN+rVV10 relaxation of a slab in our DFT code, 7 runs (32 to 86 atoms): 27 to 209 s each on 16 vCPUs (AMD EPYC, Intel Xeon).", "r²SCAN+rVV10 single point of a slab in our DFT code, 7 runs (32 to 86 atoms): 51 to 329 s each on 16 vCPUs (AMD EPYC, Intel Xeon)."]}